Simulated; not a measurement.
{"series": "Adsorption of aldehydes and ketones on β-Si₃N₄(0001) with 6.0 F and 6.0 NH per nm²", "what_changes": "the groups on the carbonyl", "about": "These values are gathered from the members' own records, and the series may have further members that aren't given here. A pair of members is compared in the methods that have both. The methods disagree on it if two put it in opposite orders, each by more than any stated margin, and it's otherwise too close to tell if one is within that margin. Signs are counted likewise. A percentage is null where the mean size is within the margin. Agreement between methods doesn't show that they're right.", "quantities": [{"quantity": "adsorption energy, in eV", "methods_and_checks": ["Plane-wave PAW DFT, with one adsorbate in a periodic slab's cell. A learned potential proposed the poses, r²SCAN+rVV10 relaxed the best, and the other functionals took its lowest structure, which they relaxed again on metals and left as it was elsewhere, so another form may be lower in them. Each value is for the lowest structure found in which the adsorbate stays whole, counted from the clean slab and the free adsorbate, and is negative for binding. A member that reacted in every start, or in effect in its lowest structure, is missing. Reactions weren't searched for and no barrier was calculated, so a member with no remark on a lower product may be only metastable too. Members can also differ in their cell, as each one's coverage shows, and unlike surfaces in their slab's thickness and in how fully they're ended."], "members": [{"member": "MeCHO", "note": "0.7 per nm²; hydrogen-bonded; its class is unchecked against measurements", "r²SCAN+rVV10": -0.52, "rev-vdW-DF2": -0.45, "RPBE-D3": -0.44, "HSE06-D3": -0.48, "ωB97M-V": -0.52}, {"member": "butanal", "note": "0.7 per nm²; hydrogen-bonded; its class is unchecked against measurements", "r²SCAN+rVV10": -0.66, "rev-vdW-DF2": -0.57, "RPBE-D3": -0.57, "HSE06-D3": -0.62, "ωB97M-V": -0.68}, {"member": "benzaldehyde", "note": "0.7 per nm²; hydrogen-bonded; its class is unchecked against measurements", "r²SCAN+rVV10": -0.62, "rev-vdW-DF2": -0.53, "RPBE-D3": -0.55, "HSE06-D3": -0.61, "ωB97M-V": -0.63}], "agreement": {"margin": 0.05, "all methods": {"on_each_member's_sign": {"agree": 3, "disagree": 0}, "on_each_pair's_order": {"agree": 2, "disagree": 0, "too_close_to_tell": 1}}, "rev-vdW-DF2 against r²SCAN+rVV10": {"on_each_member's_sign": {"agree": 3, "disagree": 0}, "on_each_pair's_order": {"agree": 2, "disagree": 0, "too_close_to_tell": 1}, "mean_difference": 0.0833, "mean_absolute_difference_as_percent_of_the_mean_size": 13.9, "mean_absolute_difference_in_changes_between_members_as_percent_of_their_mean_size": 14.3}, "RPBE-D3 against r²SCAN+rVV10": {"on_each_member's_sign": {"agree": 3, "disagree": 0}, "on_each_pair's_order": {"agree": 2, "disagree": 0, "too_close_to_tell": 1}, "mean_difference": 0.08, "mean_absolute_difference_as_percent_of_the_mean_size": 13.3, "mean_absolute_difference_in_changes_between_members_as_percent_of_their_mean_size": 14.3}, "HSE06-D3 against r²SCAN+rVV10": {"on_each_member's_sign": {"agree": 3, "disagree": 0}, "on_each_pair's_order": {"agree": 2, "disagree": 0, "too_close_to_tell": 1}, "mean_difference": 0.03, "mean_absolute_difference_as_percent_of_the_mean_size": 5.0, "mean_absolute_difference_in_changes_between_members_as_percent_of_their_mean_size": 21.4}, "ωB97M-V against r²SCAN+rVV10": {"on_each_member's_sign": {"agree": 3, "disagree": 0}, "on_each_pair's_order": {"agree": 2, "disagree": 0, "too_close_to_tell": 1}, "mean_difference": -0.01, "mean_absolute_difference_as_percent_of_the_mean_size": 1.7, "mean_absolute_difference_in_changes_between_members_as_percent_of_their_mean_size": 14.3}}}]}